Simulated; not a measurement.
{"series": "Covers on the 0.73 nm (100) film of PtAl (B20) with both faces ending in Al and Pt that, as cut, lies 0.92 Å above the next layer, of Al and Pt", "what_changes": "the element on its upper face, at 4.2 atoms per nm²", "about": "These values are gathered from the members' own records, and the series may have further members that aren't given here. A pair of members is compared in the methods that have both. The methods disagree on it if two put it in opposite orders, each by more than any stated margin, and it's otherwise too close to tell if one is within that margin. Signs are counted likewise. A percentage is null where the mean size is within the margin. Agreement between methods doesn't show that they're right.", "quantities": [{"quantity": "the change in the ballistic conductance along [010], in % of the bare film's", "methods_and_checks": ["Plane-wave DFT in VASP, for perfect, free-standing cuts through the crystal, relaxed in r²SCAN, and scaled to each other method's lattice. The cover has one atom in each repeat of the bare film, or 4.2 per nm². It's perfectly ordered, so it changes the bands but scatters nothing. Its atoms lie 4.9 Å apart, in rows that are 4.9 Å apart and run at 0° to [010] and 90° to [001]. PBEsol+SOC has spin–orbit coupling. Sizes are nominal. The ballistic conductance counts the open channels at 300 K, and isn't a resistivity. It hasn't been checked against measurements."], "members": [{"member": "Cl", "r²SCAN": -19.0, "PBEsol": -21.0, "RPBE": -21.0, "PBEsol+SOC": -16.0}, {"member": "F", "r²SCAN": -21.0, "PBEsol": -24.0, "RPBE": -25.0, "PBEsol+SOC": -18.0}, {"member": "H", "r²SCAN": -32.0, "PBEsol": -32.0, "RPBE": -30.0, "PBEsol+SOC": -30.0}, {"member": "N", "note": "In r²SCAN the cover is unstable to its molecules at this coverage.", "r²SCAN": -32.0, "PBEsol": -34.0, "RPBE": -38.0, "PBEsol+SOC": -28.0}, {"member": "O", "r²SCAN": -36.0, "PBEsol": -36.0, "RPBE": -36.0, "PBEsol+SOC": -35.0}], "agreement": {"margin": 3.0, "all methods": {"on_each_member's_sign": {"agree": 5, "disagree": 0}, "on_each_pair's_order": {"agree": 7, "disagree": 0, "too_close_to_tell": 3}}, "PBEsol against r²SCAN": {"on_each_member's_sign": {"agree": 5, "disagree": 0}, "on_each_pair's_order": {"agree": 7, "disagree": 0, "too_close_to_tell": 3}, "mean_difference": -1.4, "mean_absolute_difference_as_percent_of_the_mean_size": 5.0, "mean_absolute_difference_in_changes_between_members_as_percent_of_their_mean_size": 17.8}, "RPBE against r²SCAN": {"on_each_member's_sign": {"agree": 5, "disagree": 0}, "on_each_pair's_order": {"agree": 7, "disagree": 0, "too_close_to_tell": 3}, "mean_difference": -2.0, "mean_absolute_difference_as_percent_of_the_mean_size": 10.0, "mean_absolute_difference_in_changes_between_members_as_percent_of_their_mean_size": 44.4}, "PBEsol+SOC against r²SCAN": {"on_each_member's_sign": {"agree": 5, "disagree": 0}, "on_each_pair's_order": {"agree": 8, "disagree": 0, "too_close_to_tell": 2}, "mean_difference": 2.6, "mean_absolute_difference_as_percent_of_the_mean_size": 9.3, "mean_absolute_difference_in_changes_between_members_as_percent_of_their_mean_size": 15.6}}}, {"quantity": "the change in the ballistic conductance along [001], in % of the bare film's", "methods_and_checks": ["Plane-wave DFT in VASP, for perfect, free-standing cuts through the crystal, relaxed in r²SCAN, and scaled to each other method's lattice. The cover has one atom in each repeat of the bare film, or 4.2 per nm². It's perfectly ordered, so it changes the bands but scatters nothing. Its atoms lie 4.9 Å apart, in rows that are 4.9 Å apart and run at 0° to [010] and 90° to [001]. PBEsol+SOC has spin–orbit coupling. Sizes are nominal. The ballistic conductance counts the open channels at 300 K, and isn't a resistivity. It hasn't been checked against measurements."], "members": [{"member": "Cl", "r²SCAN": -22.0, "PBEsol": -25.0, "RPBE": -22.0, "PBEsol+SOC": -25.0}, {"member": "F", "r²SCAN": -19.0, "PBEsol": -22.0, "RPBE": -20.0, "PBEsol+SOC": -21.0}, {"member": "H", "r²SCAN": -30.0, "PBEsol": -28.0, "RPBE": -21.0, "PBEsol+SOC": -30.0}, {"member": "N", "note": "In r²SCAN the cover is unstable to its molecules at this coverage.", "r²SCAN": -22.0, "PBEsol": -24.0, "RPBE": -25.0, "PBEsol+SOC": -24.0}, {"member": "O", "r²SCAN": -28.0, "PBEsol": -30.0, "RPBE": -29.0, "PBEsol+SOC": -28.0}], "agreement": {"margin": 3.0, "all methods": {"on_each_member's_sign": {"agree": 5, "disagree": 0}, "on_each_pair's_order": {"agree": 2, "disagree": 1, "too_close_to_tell": 7}}, "PBEsol against r²SCAN": {"on_each_member's_sign": {"agree": 5, "disagree": 0}, "on_each_pair's_order": {"agree": 5, "disagree": 0, "too_close_to_tell": 5}, "mean_difference": -1.6, "mean_absolute_difference_as_percent_of_the_mean_size": 9.9, "mean_absolute_difference_in_changes_between_members_as_percent_of_their_mean_size": 39.3}, "RPBE against r²SCAN": {"on_each_member's_sign": {"agree": 5, "disagree": 0}, "on_each_pair's_order": {"agree": 3, "disagree": 1, "too_close_to_tell": 6}, "mean_difference": 0.8, "mean_absolute_difference_as_percent_of_the_mean_size": 11.6, "mean_absolute_difference_in_changes_between_members_as_percent_of_their_mean_size": 89.3}, "PBEsol+SOC against r²SCAN": {"on_each_member's_sign": {"agree": 5, "disagree": 0}, "on_each_pair's_order": {"agree": 5, "disagree": 0, "too_close_to_tell": 5}, "mean_difference": -1.4, "mean_absolute_difference_as_percent_of_the_mean_size": 5.8, "mean_absolute_difference_in_changes_between_members_as_percent_of_their_mean_size": 28.6}}}]}